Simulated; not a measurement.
{"series": "Reactions of TaHBr4 in the gas: exchange at Ta–Br", "what_changes": "the other molecule", "about": "These values are gathered from the members' own records, and the series may have further members that aren't given here. A pair of members is compared in the methods that have both. The methods disagree on it if two put it in opposite orders, each by more than any stated margin, and it's otherwise too close to tell if one is within that margin. Signs are counted likewise. A percentage is null where the mean size is within the margin. Agreement between methods doesn't show that they're right.", "quantities": [{"quantity": "the reaction's enthalpy at 298 K, in kJ/mol", "methods_and_checks": ["Single points in def2-TZVPD in PySCF, on ωB97X-D3(BJ) structures (or in a few cases ωB97X-V's) that the learned potential OrbMol-v2 proposed, with harmonic thermal terms. Each is one reaction of free molecules in the gas, which was listed by rule, and the pair may react faster in another way. Against measurements on small molecules, ωB97M-V missed three of our five marks. Its reaction enthalpies are off by 7 kJ/mol on average (8%) in 27 cases with no transition metal, which passed, and by 20 (24%) in 14 with one, which missed. Its 16 rates of abstraction are off threefold on average, which passed. Its 12 other rates are off twentyfold, and their changes between like cases by 106%, which missed. The worst are its only two of transition metals: Ti(NMe2)4 with NH3 is ten million times too slow, for no known reason, and Fe(CO)4 with H2, which changes spin, 20,000 times too fast. Its 20 activation energies are off by 7 kJ/mol (42%), which missed. In that order CCSD(T), which lacks that Ti case, is off by 6%, 16%, elevenfold, eightfold and 21%. Four more cases have no calculated rate. Nearly all the rates are of silanes and germanes, and none is of Mo, W, Ru, Rh or Ir, nor of an exchange between centres, a silylation, an addition to an oxo or a transfer of O."], "members": [{"member": "TaHBr4 + AlH3 → TaH2Br3 + AlH2Br", "note": "Its own record has doubts.", "ωB97M-V": -23.9, "PW6B95-D3(BJ)": -15.8, "PBE0-D3(BJ)": -17.8, "r²SCAN-D4": -18.2}, {"member": "TaHBr4 + BH3 → TaH2Br3 + BH2Br", "ωB97M-V": 49.4, "PW6B95-D3(BJ)": 55.1, "PBE0-D3(BJ)": 51.7, "r²SCAN-D4": 53.8}, {"member": "TaHBr4 + H2 → TaH2Br3 + HBr", "ωB97M-V": 125.0, "PW6B95-D3(BJ)": 136.2, "PBE0-D3(BJ)": 131.8, "r²SCAN-D4": 138.7}, {"member": "TaHBr4 + SiH4 → TaH2Br3 + SiH3Br", "ωB97M-V": 53.8, "PW6B95-D3(BJ)": 62.9, "PBE0-D3(BJ)": 59.9, "r²SCAN-D4": 63.1}], "agreement": {"margin": 4.0, "all methods": {"on_each_member's_sign": {"agree": 4, "disagree": 0}, "on_each_pair's_order": {"agree": 6, "disagree": 0}}, "PW6B95-D3(BJ) against ωB97M-V": {"on_each_member's_sign": {"agree": 4, "disagree": 0}, "on_each_pair's_order": {"agree": 6, "disagree": 0}, "mean_difference": 8.52, "mean_absolute_difference_as_percent_of_the_mean_size": 13.5, "mean_absolute_difference_in_changes_between_members_as_percent_of_their_mean_size": 3.9}, "PBE0-D3(BJ) against ωB97M-V": {"on_each_member's_sign": {"agree": 4, "disagree": 0}, "on_each_pair's_order": {"agree": 6, "disagree": 0}, "mean_difference": 5.33, "mean_absolute_difference_as_percent_of_the_mean_size": 8.4, "mean_absolute_difference_in_changes_between_members_as_percent_of_their_mean_size": 3.0}, "r²SCAN-D4 against ωB97M-V": {"on_each_member's_sign": {"agree": 4, "disagree": 0}, "on_each_pair's_order": {"agree": 6, "disagree": 0}, "mean_difference": 8.27, "mean_absolute_difference_as_percent_of_the_mean_size": 13.1, "mean_absolute_difference_in_changes_between_members_as_percent_of_their_mean_size": 7.0}}}, {"quantity": "the enthalpy of the fastest path's highest saddle over the free reactants at 298 K, in kJ/mol", "methods_and_checks": ["Single points in def2-TZVPD in PySCF, on ωB97X-D3(BJ) structures (or in a few cases ωB97X-V's) that the learned potential OrbMol-v2 proposed, with harmonic thermal terms. Each is one reaction of free molecules in the gas, which was listed by rule, and the pair may react faster in another way. Against measurements on small molecules, ωB97M-V missed three of our five marks. Its reaction enthalpies are off by 7 kJ/mol on average (8%) in 27 cases with no transition metal, which passed, and by 20 (24%) in 14 with one, which missed. Its 16 rates of abstraction are off threefold on average, which passed. Its 12 other rates are off twentyfold, and their changes between like cases by 106%, which missed. The worst are its only two of transition metals: Ti(NMe2)4 with NH3 is ten million times too slow, for no known reason, and Fe(CO)4 with H2, which changes spin, 20,000 times too fast. Its 20 activation energies are off by 7 kJ/mol (42%), which missed. In that order CCSD(T), which lacks that Ti case, is off by 6%, 16%, elevenfold, eightfold and 21%. Four more cases have no calculated rate. Nearly all the rates are of silanes and germanes, and none is of Mo, W, Ru, Rh or Ir, nor of an exchange between centres, a silylation, an addition to an oxo or a transfer of O."], "members": [{"member": "TaHBr4 + H2 → TaH2Br3 + HBr", "ωB97M-V": 125.2, "PW6B95-D3(BJ)": 132.1, "PBE0-D3(BJ)": 125.3, "r²SCAN-D4": 134.2}, {"member": "TaHBr4 + SiH4 → TaH2Br3 + SiH3Br", "ωB97M-V": 80.1, "PW6B95-D3(BJ)": 75.9, "PBE0-D3(BJ)": 73.7, "r²SCAN-D4": 84.5}], "agreement": {"margin": 4.0, "all methods": {"on_each_member's_sign": {"agree": 2, "disagree": 0}, "on_each_pair's_order": {"agree": 1, "disagree": 0}}, "PW6B95-D3(BJ) against ωB97M-V": {"on_each_member's_sign": {"agree": 2, "disagree": 0}, "on_each_pair's_order": {"agree": 1, "disagree": 0}, "mean_difference": 1.35, "mean_absolute_difference_as_percent_of_the_mean_size": 5.4, "mean_absolute_difference_in_changes_between_members_as_percent_of_their_mean_size": 24.6}, "PBE0-D3(BJ) against ωB97M-V": {"on_each_member's_sign": {"agree": 2, "disagree": 0}, "on_each_pair's_order": {"agree": 1, "disagree": 0}, "mean_difference": -3.15, "mean_absolute_difference_as_percent_of_the_mean_size": 3.2, "mean_absolute_difference_in_changes_between_members_as_percent_of_their_mean_size": 14.4}, "r²SCAN-D4 against ωB97M-V": {"on_each_member's_sign": {"agree": 2, "disagree": 0}, "on_each_pair's_order": {"agree": 1, "disagree": 0}, "mean_difference": 6.7, "mean_absolute_difference_as_percent_of_the_mean_size": 6.5, "mean_absolute_difference_in_changes_between_members_as_percent_of_their_mean_size": 10.2}}}]}